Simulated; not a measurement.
{"formula": "TlP2", "space_group": "P2_1/c", "property": "effective masses", "method": {"name": "r²SCAN+rVV10 without spin–orbit coupling or phonons, as the bare bands' conductivity masses, averaged over each edge's carriers at 300 K", "program": "The DFT code and BoltzTraP2 26.3.1"}, "notes": ["A carrier's mass is the harmonic mean over directions.", "The distance to the next band is the least at one k-point, among the states within 0.1 eV of the edge.", "Spin–orbit coupling on its heavy atoms can change the masses markedly.", "Coordinates of k are in the reciprocal axes of the conventional cell."], "caution": "Some of these results are doubtful; see the notes after them.", "values": {"electron_mass_mₑ": 0.52, "electron_masses_by_direction_mₑ": {"along b": 0.36, "at 4° from c": 0.49, "at 4° from the normal to the bc plane": 1.0}, "electron_density_of_states_mass_mₑ": 0.8, "effective_density_of_conduction_states_at_300_K_per_cm3": 1.8e+19, "conduction_bottom_at": "near k = (0.37, 0, 0.01)", "distance_to_the_next_conduction_band_eV": 1.03, "hole_mass_mₑ": 0.33, "hole_masses_by_direction_mₑ": {"at 16° from a": 0.22, "along b": 0.23, "at 16° from the normal to the ab plane": 5.6}, "hole_density_of_states_mass_mₑ": 0.79, "effective_density_of_valence_states_at_300_K_per_cm3": 1.7e+19, "valence_top_at": "zone-boundary point k = (0.5, 0, 0)", "distance_to_the_next_valence_band_eV": 0.16}, "structure": {"cell": {"a": 8.319, "b": 5.13, "c": 7.547, "beta": 109.22}, "sites": [["Tl", "4e", 0.1401, 0.0592, 0.3392], ["P", "4e", 0.3369, 0.7269, 0.1713], ["P", "4e", 0.4355, 0.0973, 0.8635]], "relaxed_in": "r²SCAN+rVV10", "starting_structure": "a guess, made by putting other elements into another crystal's structure, and relaxing or resizing it with learned potentials"}, "ground_state": {"method": "r²SCAN+rVV10", "program": "dft", "energy_above_hull_meV_per_atom": 7, "magnetic_order": "none"}, "notes_on_the_results": {"notes": ["The gap of these bands, 0.24 eV, is well under HSE06's with spin–orbit coupling, 0.48, so a light band's mass is probably too light.", "The remaining notes are on the crystal's structure and ground state.", "The crystal's strongest bonds, judged by their lengths, formed layers before its relaxation, and now form a three-dimensional network.", "The crystal lies 7 meV per atom above another structure of this formula, one built by analogy with a form of AgP₂, in space group P2_1/c too, with much the same sites.", "In r²SCAN+rVV10, a gap as narrow as this crystal's is often half the real one, or less."], "on_the_method": {"known_error": "These bands' gap is far from HSE06's, which our tests don't cover, and a light band's mass can then be off by a factor of two or more."}}, "run_times": {"this_property": ["r²SCAN+rVV10 single point with band energies, 6 runs (12 atoms, 72 k-points): from 14 s (bands at 56 k-points) to 23 s (bands at 247 k-points) on 16 vCPUs (Intel Xeon), summing to 1.9 min.", "BoltzTraP2, band interpolation and Boltzmann transport (12 atoms, 3 bands, 797 irreducible k-points): 34 s on 4 vCPUs (AMD EPYC).", "Together these used 32 vCPU-minutes."]}}